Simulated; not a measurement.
{"formula": "NiGaCr4S8", "space_group": "F-43m", "property": "effective masses", "method": {"name": "r²SCAN without spin–orbit coupling or phonons, as the bare bands' conductivity masses, averaged over each edge's carriers at 300 K", "program": "The DFT code and BoltzTraP2 26.3.1", "known_error": "We have no test on magnets or on bands as narrow as its holes', whose masses depend strongly on the functional, and whose real carriers often hop as small polarons."}, "notes": ["The distance to the next band is the least at one k-point, among the states within 0.1 eV of the edge.", "The masses are averaged over magnetic domains.", "Spin–orbit coupling splits a degenerate valence top, and in our tests on nine cubic crystals made the holes' density-of-states mass 1.8 times lighter.", "The moments are held in their order, which a real crystal may have lost at 300 K. Another order, even of nearly the same energy, can halve or double a heavy mass.", "The remaining notes are on the crystal's structure and ground state.", "r²SCAN's large moments can open a gap in a chalcogenide or pnictide of Fe, Co or Ni that is really a metal, as FeSe is, though a real gap may also be over twice as wide.", "r²SCAN can choose the wrong magnetic order, or give one to a crystal that really has none."], "caution": "Some of these results are doubtful; see the notes after them.", "values": {"electron_mass_mₑ": 1.1, "electron_density_of_states_mass_mₑ": 1.7, "effective_density_of_conduction_states_at_300_K_per_cm3": 5.5e+19, "distance_to_the_next_conduction_band_of_its_spin_eV": 0.11, "hole_mass_mₑ": 4.0, "hole_density_of_states_mass_mₑ": 6.3, "effective_density_of_valence_states_at_300_K_per_cm3": 3.9e+20, "distance_to_the_next_valence_band_of_its_spin_eV": 0.0}, "structure": {"cell": {"a": 9.891}, "sites": [["Ni", "4a", 0, 0, 0], ["Ga", "4c", 0.25, 0.25, 0.25], ["Cr", "16e", 0.6306, 0.6306, 0.6306], ["S", "16e", 0.384, 0.384, 0.384], ["S", "16e", 0.87, 0.87, 0.87]], "relaxed_in": "r²SCAN", "starting_structure": "a guess, made by putting other elements into another crystal's structure, and relaxing or resizing it with learned potentials"}, "ground_state": {"method": "r²SCAN", "program": "dft", "energy_above_hull_meV_per_atom": 0, "magnetic_order": "antiferromagnetic"}, "notes_on_the_results": {"notes": ["Two bands of one spin meet at the valence top.", "HSE06 puts a band edge in another valley, so the masses may differ from these.", "The gap of these bands, 0.66 eV, is well under HSE06's, 1.42, but HSE06 can overstate the gaps of such compounds, so either may be the nearer.", "The magnetic cell is twice as large as the crystal's primitive cell. That folds the bands, so the next band can be the same one, brought from another wavevector.", "The remaining notes are on the crystal's structure and ground state.", "In its magnetic order, a distortion strains the crystal by up to 2.0% and shifts atoms by up to 0.08 Å, which is averaged out in the structure that is given."]}, "run_times": {"this_property": ["r²SCAN single point with band energies, 6 runs (28 atoms, 96 k-points, spin-polarised): from 24 s (bands at 3 k-points) to 3.8 min (bands at 320 k-points) on 16 vCPUs (AMD EPYC), summing to 12 min.", "BoltzTraP2, band interpolation and Boltzmann transport (28 atoms, 16 bands, 238 irreducible k-points): 7 s on 4 vCPUs (Intel Xeon).", "Together these used 3.1 vCPU-hours."]}}